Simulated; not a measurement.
{"film": "amorphous In–Ga–Zn oxide (In:Ga:Zn = 2:1:3)", "defect": "one H in an oxygen vacancy", "series": "Single H atoms in oxygen vacancies in amorphous In–Ga–Zn oxide (In:Ga:Zn = 2:1:3), from site to site", "method": "Plane-wave PAW DFT in our DFT code, at the one k-point (¼, ¼, ¼) and at the film's own fixed lattice. r²SCAN found the structures, with the middle of a smooth cutoff at 330 eV in the searches and then at 540 eV. HSE06, DD-PBE0 and HISS are single points at those structures, at 510 eV. DD-PBE0 has 1/ε∞ = 0.26 of exact exchange, by the film's calculated ε∞, and HISS is a double range-separated hybrid. An even number of electrons was relaxed without spin, and then tested for a lower magnetic state in r²SCAN, but in the hybrids only at saddles with a narrow gap. \"HSE06, relaxed\" is no single point, but has each structure converged again in HSE06. At each charge DFT relaxed starting structures about the site, and for a full shell that stayed there a learned potential proposed more. The lowest form at the site was taken, which needn't be the lowest in the cell. Where hops were searched, it then settled, step by step, into any lower minimum that it reaches with its electrons kept, either over less than 0.2 eV or, if that minimum is no hop away, by a way no higher than its lowest hop. Values are for the settled form unless they say otherwise. Only forms with the H on metal were searched, and a hydroxyl beside trapped electrons may lie lower. Further electrons count as the defect's if a metal within 4.2 Å of the H has a good share of them, so their trap may be a new bond beside it. Some starts at −1 moved metals or an O by 1 to 3 Å to make room for one, and how fast such a form arises is unknown. The learned potential followed up only the first round of those starts, and only where that gave a new or lower form. A hop moves an O or H by over 1.5 Å to another site, or changes what an H is bonded to. It keeps any trapped electrons at every minimum and saddle on its way, and in r²SCAN has a barrier back of at least 0.15 eV. Its barrier is r²SCAN's highest saddle over the start, with no zero-point energy or correction for images. Where it has several, those within 0.1 eV of that one were tested too, and some lower ones, as where its prefactor is large. Its rate adds the waiting time over any of them that lengthens the wait by a quarter or more in some method. An untested one may still be the slowest. A rate is along that one way, and counts no time in any minimum but the start. A hop's end may fall further. A single hop may be undone, so these aren't the activation energies of diffusion. Climbing-image nudged elastic bands (NEBs) ran towards the likeliest neighbouring minima. A saddle was sought at each hump, and any that converged was relaxed down both sides, until saddles, or NEBs with no hump, joined the two ends, or a few rounds had run. The lowest hops found are given, with each sort of end in turn. Rates are from harmonic transition-state theory with quantum modes and no thermal expansion, times Skodje and Truhlar's tunnelling factor for a parabolic barrier. A prefactor is one saddle's rate divided by exp(−barrier/kT), so it includes the zero-point energy, which the barrier leaves out. Every method's rate has r²SCAN's prefactor, in which any other mode within 15 cm⁻¹ of zero counts as 15. The modes are the whole cell's, at the lower cutoff. Structures and charges are r²SCAN's. In, Ga and Zn count as bonded to O within 2.65, 2.35 and 2.5 Å, and to H within 2.45, 2.2 and 2.25. A bond to O is broken or made if it passes that by 0.15 Å on both sides. Coordinates are in Å from the O, the vacant site, the H or the middle of two H.", "film's_making": "The film is modelled by 7 cubic, periodic and stoichiometric cells of 162 atoms, with no surface and no hydrogen of their own. A learned potential cooled each from a melt, at 10 K/ps from 1,900 to 700 K, at no pressure. 3 more of this film's cells were dropped for beginning to crystallise. r²SCAN relaxed the cells to zero pressure, though a cube keeps a shear stress of about 1 GPa, and aged them: it put a vacancy (neutral, and +2) or a proton at each O, or a hydride beside each metal atom, relaxed, undid that and relaxed again, and kept any form that was over 0.04 eV lower with no O–O or metal–metal bond. A wider search can still find lower ones. A sputtered or ALD film isn't made so, and its structure may differ.", "known_errors": "At 34 sites r²SCAN's search was repeated with twice the effort and another seed. Of their 50 lowest barriers, 37 stayed within 0.05 eV. The rest moved by a median of 24%, and three several-fold, mostly as the defect began in another form. At the full cutoff and with opposite finite differences, 12 hops' r²SCAN prefactors moved by 0.08 of a decade (root mean square; 20%), but the harmonic approximation itself wasn't tested. Converged again in cells eight times as large, in r²SCAN at the lower cutoff, 61 barriers moved by 0.10 eV (root mean square; 12% of their mean), and most where the defect rearranges the film widely. Nine more had saddles whose filled level lay over r²SCAN's conduction edge or within 0.3 eV of it, and at least four of those ionised. Even with their electrons kept at the defect, the nine fell by 25% on average (17% in HSE06 at those structures), and two by over 75%. At the same structures, 31 r²SCAN barriers differed in VASP by 0.05 eV (root mean square; 6%). Against the RPA at the same structures, 36 barriers of defects with H were on average 12% lower in r²SCAN, and 7 to 8% in HSE06 and DD-PBE0, while HISS's scattered by 12%. For 24 of bare vacancies, the root mean square difference was 5% in HSE06 and DD-PBE0, 10% in r²SCAN and 14% in HISS.", "lab_check": "We found no measured barrier or rate that is known to be this defect's, so these values are unchecked. Models of films' anneals and transistors' drift that were built on like calculations have missed their tests against measurements.", "cell": {"atoms": "In24 Ga12 Zn36 O90", "side_Å": 12.76, "film's_density_g/cm³": 6.06}, "site": "cell 7, site 72 (InGaZn), an O that was chosen at random, apart from its cell's others", "charges": [{"charge": "+1", "start": {"vacant_O_site_in_the_perfect_film": {"its_metals_(and_how_many_O_each_has)": "Ga at 1.84 Å (4 O), Zn at 2.00 Å (4 O), In at 2.18 Å (6 O)", "Bader_charge_e": -1.3, "electron's_potential_energy_over_the_mean_at_O_eV": -0.04}, "hydrogen_is": "H on metal", "hydrogen": [{"nearest_O_Å": 2.777, "its_metals": "Zn at 1.69 Å (3 O), In at 1.96 Å (5 O)", "Bader_charge_e": -0.44}]}, "search": "53 relaxations at neighbouring places, 24 NEBs and 34 saddles", "ionising": "It can give electrons to the conduction band, as it becomes a hydroxyl. In r²SCAN the lowest such way found has its top 1.36 eV over the start. That is only an upper bound, and has no rate, since the band lies well over its true edge at this k-point. That way is lower than any hop that was found at this charge, so in r²SCAN it would probably ionise first.", "hops": [{"hop": "from H on metal to a hydroxyl", "saddles_on_the_way": 1, "H_moves_Å": [2.28], "film's_change": {"furthest_move": "O by 0.51 Å", "move_over_0.5_Å": "1 O", "bonds_broken": "1 In–O", "bonds_made": "1 In–O"}, "saddle": {"its_unstable_mode_moves_most": "H", "hydrogen": [{"nearest_O_Å": 1.423, "next_O_Å": 2.52, "between_those_O_Å": 3.21, "nearest_O's_metals": "Ga at 1.86 Å (4 O), Zn at 2.16 Å (4 O), In at 2.23 Å (6 O)", "its_metals": "Zn at 1.85 Å (3 O), In at 1.90 Å (4 O)", "Bader_charge_e": -0.03}], "atoms_within_3.5_Å_of_the_moving_H_xyz": "H 0.00 0.00 0.00; O 0.66 1.07 0.67; Zn 0.39 -1.75 -0.45; In -1.54 -0.54 0.98; Ga -0.35 2.37 -0.20; O 0.14 -1.97 1.58; O -2.08 1.70 -0.19; O 2.21 -1.26 -0.93; In 2.72 0.72 -0.12; Zn 1.71 -1.16 2.45; O 0.08 2.73 -1.93; Zn 0.67 2.44 2.34", "imaginary_wavenumber_cm⁻¹": 1274}, "end": {"hydrogen_is": "a hydroxyl", "hydrogen": [{"nearest_O_Å": 0.977, "next_O_Å": 2.48, "between_those_O_Å": 3.36, "nearest_O's_metals": "Ga at 1.90 Å (4 O), Zn at 2.19 Å (4 O), In at 2.32 Å (6 O)", "Bader_charge_e": 0.51}], "trapped_electrons": {"of_the_highest_filled_level": "In with 4 O has 20% (and gains 0.78 e), Zn with 3 O has 11% (and gains 0.23 e)", "closest_of_those_metals": "In–Zn at 2.68 Å, against 2.89 in the perfect film"}}, "end_over_the_start_eV": {"r²SCAN": 0.8, "HSE06": 0.7, "DD-PBE0": 0.72, "HISS": 0.82, "HSE06, relaxed": 0.69}, "barrier_eV": {"r²SCAN": 1.55, "HSE06": 1.56, "DD-PBE0": 1.58, "HISS": 1.73, "HSE06, relaxed": 1.54}, "barrier's_range_across_methods": {"eV": 0.19, "percent_of_their_mean": 12}, "repeats": [{"method": "Exact exchange with RPA correlation in our DFT code, on r²SCAN's orbitals, with a screening cutoff of 200 eV and at the same k-point and structures. The program warns of so coarse a mesh, but in one InGaZnO₄ cell a 2×2×2 one moved a level and two barriers by under 0.01 eV (about 1% of a barrier).", "barrier_eV": 1.71}], "zero-point_change_eV": -0.05, "rates": {"100 °C": {"prefactor_THz": 120.0, "log10_of_the_rate_per_second": {"r²SCAN": -6.8, "HSE06": -6.9, "DD-PBE0": -7.2, "HISS": -9.3, "HSE06, relaxed": -6.7}, "range_in_decades": 2.6, "H's_rate_over_D's": 3.6}, "250 °C": {"prefactor_THz": 47.0, "log10_of_the_rate_per_second": {"r²SCAN": -1.2, "HSE06": -1.3, "DD-PBE0": -1.5, "HISS": -3.0, "HSE06, relaxed": -1.2}, "range_in_decades": 1.9, "H's_rate_over_D's": 2.1}, "400 °C": {"prefactor_THz": 34.0, "log10_of_the_rate_per_second": {"r²SCAN": 1.9, "HSE06": 1.9, "DD-PBE0": 1.7, "HISS": 0.5, "HSE06, relaxed": 2.0}, "range_in_decades": 1.5, "H's_rate_over_D's": 1.8}}}, {"hop": "H moves among the metals", "saddles_on_the_way": 1, "H_moves_Å": [4.41], "film's_change": {"furthest_move": "O by 2.01 Å", "move_over_0.5_Å": "3 O", "bonds_broken": "3 Zn–O", "bonds_made": "2 In–O and 2 Zn–O"}, "saddle": {"its_unstable_mode_moves_most": "H", "hydrogen": [{"nearest_O_Å": 2.213, "its_metals": "Zn at 1.75 Å (4 O), Zn at 1.85 Å (3 O), In at 1.99 Å (5 O)", "Bader_charge_e": -0.4}], "atoms_within_3.5_Å_of_the_moving_H_xyz": "H 0.00 0.00 0.00; Zn 0.25 -0.48 1.66; Zn -0.66 -1.43 -0.97; In 1.47 1.04 -0.85; O -1.55 1.51 0.47; O 1.01 -0.94 -1.83; O -1.51 -1.51 0.82; O 1.86 0.82 1.22; In -2.96 0.03 0.67; O 1.26 3.02 -0.07; Zn 1.91 -2.51 -1.03; O 0.64 -2.42 2.30", "imaginary_wavenumber_cm⁻¹": 99}, "end": {"hydrogen_is": "H on metal", "hydrogen": [{"nearest_O_Å": 2.48, "its_metals": "Zn at 1.58 Å (3 O), In at 1.99 Å (5 O)", "Bader_charge_e": -0.45}]}, "end_over_the_start_eV": {"r²SCAN": 1.44, "HSE06": 1.49, "DD-PBE0": 1.49, "HISS": 1.56, "HSE06, relaxed": 1.5}, "barrier_eV": {"r²SCAN": 2.45, "HSE06": 2.51, "DD-PBE0": 2.53, "HISS": 2.73, "HSE06, relaxed": 2.51}, "barrier's_range_across_methods": {"eV": 0.28, "percent_of_their_mean": 11}, "zero-point_change_eV": -0.01, "rates": {"100 °C": {"prefactor_THz": 4.1, "log10_of_the_rate_per_second": {"r²SCAN": -20.5, "HSE06": -21.3, "DD-PBE0": -21.6, "HISS": -24.2, "HSE06, relaxed": -21.3}, "range_in_decades": 3.7, "H's_rate_over_D's": 1.0}, "250 °C": {"prefactor_THz": 4.0, "log10_of_the_rate_per_second": {"r²SCAN": -11.0, "HSE06": -11.6, "DD-PBE0": -11.8, "HISS": -13.7, "HSE06, relaxed": -11.6}, "range_in_decades": 2.7, "H's_rate_over_D's": 1.0}, "400 °C": {"prefactor_THz": 4.0, "log10_of_the_rate_per_second": {"r²SCAN": -5.7, "HSE06": -6.2, "DD-PBE0": -6.4, "HISS": -7.8, "HSE06, relaxed": -6.2}, "range_in_decades": 2.1, "H's_rate_over_D's": 1.0}}}]}], "note_on_the_runs": "A run of rough relaxations has up to four, with the time of all and the steps of the longest.", "run_times": ["rough r²SCAN relaxations of a search, in our DFT code, 18 runs (162 atoms): 423 to 1,024 s each on 4 vCPUs (AMD EPYC, Intel Xeon).", "rough r²SCAN bands, with their saddles and descents, in our DFT code, 15 runs (162 atoms): 534 to 6,585 s each on 8 vCPUs (AMD EPYC, Intel Xeon).", "rough r²SCAN bands, with their saddles and descents, in our DFT code, 9 runs (162 atoms): 654 to 2,900 s each on 4 vCPUs (AMD EPYC, Intel Xeon).", "r²SCAN saddle search and single point, in our DFT code, 3 runs (162 atoms): 365 to 456 s each on 8 vCPUs (Intel Xeon).", "single points in HSE06, DD-PBE0, HISS, with the search for lower states, in our DFT code, 4 runs (162 atoms): 45 to 101 s each on one H100.", "HSE06 saddle search and single point, in our DFT code, 2 runs (162 atoms): 31 to 38 s each on one H100.", "r²SCAN relaxation and single point, in our DFT code, 2 runs (162 atoms): 271 to 361 s each on 8 vCPUs (Intel Xeon).", "HSE06 relaxation and single point, in our DFT code, 2 runs (162 atoms): 24 to 31 s each on one H100.", "the whole cell's rough r²SCAN force constants, by finite differences, in our DFT code, 3 runs (162 atoms): 170 to 189 s each on one H100.", "single point with r²SCAN, then the RPA, in our DFT code, 2 runs (162 atoms): 88 to 90 s each on one H100."]}